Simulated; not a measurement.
{"reaction": "HfF4 + N2H4 → Hf(NH2NH)F3 + HF", "what": "Protolysis in the gas: the NH2NH of N2H4 takes the place of F on Hf, and that leaves with its H.", "about": "One reaction of two uncharged molecules in the gas. The first is a precursor for atomic layer or chemical vapour deposition, a fragment of one or the product of its earlier exchanges, and the other a co-reactant, etchant, by-product or radical that it may meet. Such reactions run where doses overlap, and are only analogues of those on a surface. The reaction was listed by rule, so the same pair may react faster in another way, and its molecules may never have been made. Each is taken as a monomer, though some, such as BH3 and many of Al's, dimerise. Formulas show which atoms are joined, and no multiple bonds.", "method": {"program": "PySCF 2.15.1, in Gaussian basis sets with density fitting. Elements beyond Kr have scalar-relativistic core potentials, and lighter ones no relativity.", "search": "The learned potential OrbMol-v2 searched each molecule's shapes, conformers and spins. It sought the path from random guesses with the bonds half made, and by drawing the free molecules together, and followed each saddle down on both sides. Isomers of one complex are taken to interconvert freely.", "structures": "The lowest few forms of each molecule and the lowest path's saddles were relaxed in ωB97X-D3(BJ), in def2-TZVP with def2-SVP on C and H. So were that path's intermediates, and the reactants' complex and the deepest one where the potential binds them by over 34 kJ/mol, in one whole spin. That functional also gave the harmonic vibrations (by finite differences), the dipoles, the Mayer bond orders and the Hirshfeld charges, whose free atoms are spherical, spin-restricted Hartree–Fock ones.", "energies": "Single points on those structures in def2-TZVPD, with no counterpoise correction. ωB97M-V is the main method, and each molecule has the spin that is lowest in it. Open shells are unrestricted, and so is a singlet saddle, pair's complex or molecule with a partly filled d shell, where ωB97X-D3(BJ) finds that lower. Those states were tested for stability only in that functional, from which the others start. The d⁰ molecules of Cr, Ru and Os were tested too, unless a doubt says otherwise, but are taken as open shells only where all four functionals prefer that by 8 kJ/mol or more, since exact exchange favours it. Other singlet molecules are restricted and untested. r²SCAN has no exact exchange, and usually puts barriers too low. Spin–orbit coupling is left out, but for the levels of free O, OH and halogen atoms, which are from separate first-order PBE0 runs in our DFT code.", "CCSD(T)": "On restricted Hartree–Fock orbitals with a frozen core, in def2-TZVPP, plus MP2's change on going to def2-QZVPP. It isn't extrapolated to a complete basis. Transition metals' outer s and p shells, and the d shells of Ga to Br and In to I, are correlated in these valence bases with no counterpoise correction, which overbinds their saddles and complexes (by up to 26 kJ/mol, or 39%, in a few tests in MP2).", "thermal_terms": "Ideal gases at 1 bar, of rigid rotors with unscaled harmonic vibrations, each in one conformer. The entropy of modes under about 100 cm⁻¹ is damped by Grimme's formula. All the methods share these terms.", "rates": "Transition-state theory from the free reactants over each saddle, with Eckart's tunnelling. That is in series with their meeting, as hard spheres 5 Å across, and with the products' parting, by detailed balance with such a meeting (or for a single product, with its falling apart at kT/h). They're forward rates, in the limit of high pressure, with any complex in a steady state. An error of 10 kJ/mol changes one eightfold at 300 °C. The shared entropies' error can be tenfold too, and isn't in the spread."}, "known_errors": ["Against measurements on small molecules, ωB97M-V missed three of our five marks. Its reaction enthalpies are off by 7 kJ/mol on average (8%) in 27 cases with no transition metal, which passed, and by 20 (24%) in 14 with one, which missed. Its 16 rates of abstraction are off threefold on average, which passed. Its 12 other rates are off twentyfold, and their changes between like cases by 106%, which missed. The worst are its only two of transition metals: Ti(NMe2)4 with NH3 is ten million times too slow, for no known reason, and Fe(CO)4 with H2, which changes spin, 20,000 times too fast. Its 20 activation energies are off by 7 kJ/mol (42%), which missed. In that order CCSD(T), which lacks that Ti case, is off by 6%, 16%, elevenfold, eightfold and 21%. Four more cases have no calculated rate. Nearly all the rates are of silanes and germanes, and none is of Mo, W, Ru, Rh or Ir, nor of an exchange between centres, a silylation, an addition to an oxo or a transfer of O.", "In 47 random cases with a rate, most of them small, a separate search from other random starts gave one over ten times higher in 1 (2%), by 300,000 times, and over ten times lower in 2.", "DFT refines only the potential's lowest saddle for a stage, unless that fails. "], "molecules": {"HfF4": {"spin": "singlet", "reacting_bonds": ["Hf–F 1.90 Å, order 0.98"], "charges_e": ["Hf +1.07"], "dipole_D": 0.01, "symmetry_number": 12}, "N2H4": {"spin": "singlet", "reacting_bonds": ["H–N 1.02 Å, order 0.99"], "dipole_D": 2.04, "symmetry_number": 2}, "Hf(NH2NH)F3": {"spin": "singlet", "reacting_bonds": ["Hf–N 2.03 Å, order 0.93; summed over that group's 2 donor atoms, 1.26"], "charges_e": ["Hf +0.89"], "dipole_D": 5.05, "symmetry_number": 1}, "HF": {"spin": "singlet", "reacting_bonds": ["H–F 0.93 Å, order 0.97"], "dipole_D": 1.9, "symmetry_number": 1}}, "reaction_enthalpy_at_298_K_kJ_mol": {"ωB97M-V": 58.2, "PW6B95-D3(BJ)": 57.7, "PBE0-D3(BJ)": 57.4, "r²SCAN-D4": 63.1, "CCSD(T)": 51.5, "range": "11.6 kJ/mol, 20% of their mean size", "signs": "agree"}, "of_which_zero_point_kJ_mol": -7.7, "reaction_entropy_at_298_K_J_mol_K": -8.7, "ωB97M-V_reaction_free_energy_at_1_bar_kJ_mol": {"100 °C": 61.5, "200 °C": 62.3, "300 °C": 62.8, "400 °C": 63.1}, "paths": [{"whole_spin": "singlet", "tries": 208, "path": "The lowest that one search found. A lower one may exist.", "another_search": "Those tries were in two searches, and the other's path is 2.0 powers of ten slower at 300 °C in ωB97M-V.", "stages": [{"no_barrier": "On the potential the free products can fall together into the reactants' complex with no barrier. ωB97X-D3(BJ) single points at 18 places on that approach, from +0 to -186 kJ/mol over those molecules in their lowest spins, show none over 4 kJ/mol, though one between two of them wouldn't show, and that functional and basis tend to bind more than ωB97M-V does."}], "lowest_complexes_found": [{"what": "the reactants' complex", "enthalpy_over_the_free_reactants_at_298_K_kJ_mol": {"ωB97M-V": -106.5, "PW6B95-D3(BJ)": -101.1, "PBE0-D3(BJ)": -101.9, "r²SCAN-D4": -105.5, "range": "5.4 kJ/mol, 5% of their mean size", "signs": "agree"}, "entropy_at_298_K_J_mol_K": -140.3, "parting": ["Hf–F 1.94 Å, order 0.88", "H–N 1.01 Å, order 0.98"], "forming": ["Hf–N 2.42 Å, order 0.34", "H–F 2.15 Å, order 0.03"], "charge_on_the_first_reactants_atoms_e": -0.24}]}], "rates": {"caution": "Some of these results are doubtful; see the notes after them.", "no_saddle": "The methods enter only by the reaction's free energy, so their agreement says nothing of the rate's error.", "°C": [100, 200, 300, 400], "log10_rate_constant_cm3_per_molecule_and_s": {"ωB97M-V": [-17.9, -16.1, -14.9, -14.1], "PW6B95-D3(BJ)": [-17.8, -16.1, -14.9, -14.0], "PBE0-D3(BJ)": [-17.8, -16.0, -14.9, -14.0], "r²SCAN-D4": [-18.6, -16.7, -15.4, -14.4], "CCSD(T)": [-17.0, -15.4, -14.3, -13.5], "range": [1.6, 1.3, 1.1, 0.9]}, "ωB97M-V_log10_chance_per_collision": [-8.5, -6.8, -5.6, -4.8], "ωB97M-V_limited_at_300_°C_by": "the products' parting, so this is only a ceiling, and the need to line up can make the real rate far lower", "notes_on_the_results": {"caution": ["The other search's path has a saddle, whose enthalpy in ωB97M-V is +32 kJ/mol over the free reactants, and gives a log10 rate constant of -16.9 at 300 °C. The path here may go through as narrow a pass, whose entropy its ceiling leaves out, so the real rate may be as low as that."]}}, "doubts": ["Some of these results are doubtful; see the notes after them."], "notes_on_the_results": {"doubts": ["The other search's path has a saddle, whose enthalpy in ωB97M-V is +32 kJ/mol over the free reactants, and gives a log10 rate constant of -16.9 at 300 °C. The path here may go through as narrow a pass, whose entropy its ceiling leaves out, so the real rate may be as low as that."]}, "run_times": ["search over shapes, conformers and spins, with the learned potential OrbMol-v2, 4 runs (2 to 9 atoms): 12 to 30 s each on 4 vCPUs (AMD EPYC).", "ωB97X-D3(BJ) relaxations and vibrations, and single points in four functionals, in PySCF, 2 runs (5 to 9 atoms): 80 to 254 s each on 8 vCPUs (AMD EPYC).", "ωB97X-D3(BJ) relaxations and vibrations, and single points in four functionals, in PySCF, 2 runs (2 to 6 atoms): 10 to 35 s each on 4 vCPUs (AMD EPYC).", "search for a reaction's path, with the learned potential OrbMol-v2, 2 runs (11 atoms): 200 to 262 s each on 16 vCPUs (AMD EPYC, Intel Xeon).", "ωB97X-D3(BJ) saddle search and vibrations, and single points in four functionals, in PySCF (11 atoms): 1,430 s on 8 vCPUs (AMD EPYC).", "ωB97X-D3(BJ) relaxation of a complex, its vibrations, and single points in four functionals, in PySCF, 2 runs (11 atoms): 417 to 628 s each on 8 vCPUs (AMD EPYC).", "CCSD(T) in a triple-zeta basis, and MP2 in that and a quadruple-zeta one, in PySCF, 2 runs (9 to 11 atoms): 501 to 1,372 s each on 16 vCPUs (AMD EPYC).", "ωB97X-D3(BJ) single points along a path, in PySCF (11 atoms): 192 s on 8 vCPUs (AMD EPYC).", "CCSD(T) in a triple-zeta basis, and MP2 in that and a quadruple-zeta one, in PySCF (5 atoms): 209 s on 8 vCPUs (AMD EPYC).", "CCSD(T) in a triple-zeta basis, and MP2 in that and a quadruple-zeta one, in PySCF, 2 runs (2 to 6 atoms): 4 to 22 s each on 4 vCPUs (AMD EPYC)."]}